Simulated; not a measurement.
{"property": "segregation of a dopant, solute or vacancy to a planar fault", "host": "BN", "host_structure": "zinc-blende", "fault": "coherent twin boundary on (1 1 1)", "guest": "Si on a site of N, at a charge of −1", "series": ["Guests on sites of N at the coherent twin boundary on (1 1 1) in zinc-blende BN"], "definition": "A segregation energy is that of the cell with the guest at a site, less that with it at the reference, 7.6 Å from the fault's middle. A negative one means that the fault binds the guest. The twin is a rotated one, which keeps the crystal's polarity. The cell has a uniform background of opposite charge, and no free carriers. The record is for this charge alone, which needn't be the stable one. The fault is polar: in r²SCAN an electron's potential energy steps by +0.04 eV across it, as the height rises towards the cation face. So a negative guest lies 0.040 eV higher anywhere above the fault, until free carriers screen the step. Its energies are shifted to count from the crystal on the other side, with the repeated cell's own field taken out. Every method takes r²SCAN's step, so they agree more than they otherwise would.", "method": "r²SCAN, with plane waves and PAW, in a fixed periodic cell of 384 sites, in which the faults lie 17 Å apart and the guest 8.8 Å from its images. The learned potential PET-MAD, which knows no charge, relaxed 24 starts, with the guest or its neighbours pushed off each site. r²SCAN relaxed every atom, from each ideal site, shaken and without symmetry. The plane waves faded out smoothly about a cutoff of 510 eV, with Gaussian smearing of 0.01 eV, and energies are taken to zero width. The k-mesh was 3×3×1, shifted off Γ. The DFT code's search for lower electronic states ran on each final structure, and included magnetic ones. HSE06 and PBEsol repeated the main sites as single points on r²SCAN's structures, at 480 and 480 eV. The structures were scaled by 0.999 for PBEsol, which brings the pure host to that functional's own volume. There is no spin–orbit coupling, and no vibration or temperature. Neighbours are listed out to 1.91 Å, or to 1.22 times the nearest one's distance if that is more.", "known_errors": "No segregation energy has been checked against a measurement. Wider or longer cells moved ten guests' energies by 0.003 eV (3%) on average, and at most by 0.019. A search with about three times the starts, and harder shakes, changed one of 32 cases drawn at random by over 0.01 eV: an interstitial H, by 0.08. None of those guests had a lone pair.", "segregation_energy_on_the_site_nearest_the_fault's_middle_eV": {"r2SCAN": -0.078, "HSE06": -0.08, "PBEsol": -0.094}, "agreement": "The methods agree on the sign. They span 0.016, or 19% of their mean size.", "lowest_site_near_the_fault": {"height_ang": -1.31, "segregation_energy_eV": {"r2SCAN": -0.109, "HSE06": -0.102, "PBEsol": -0.11}}, "sites": [{"height_ang": 0.79, "segregation_energy_eV": {"r2SCAN": -0.078, "HSE06": -0.08, "PBEsol": -0.094}, "r2SCAN": {"without_the_guest": {"stacking": "hexagonal", "neighbours_ang": "3 B at 1.564, 1 B at 1.576", "bader_charge_e": -2.26}, "neighbours_ang": "3 B at 1.786, 1 B at 1.809", "move_off_the_site_ang": 0.0, "bader_charge_e": 2.65, "gap_on_a_mesh_that_misses_the_band_edges_eV": 2.34}}, {"height_ang": -1.31, "segregation_energy_eV": {"r2SCAN": -0.109, "HSE06": -0.102, "PBEsol": -0.11}, "r2SCAN": {"without_the_guest": {"stacking": "cubic", "neighbours_ang": "4 B at 1.564", "bader_charge_e": -2.27}, "neighbours_ang": "4 B at 1.789", "move_off_the_site_ang": 0.01, "bader_charge_e": 2.67, "gap_on_a_mesh_that_misses_the_band_edges_eV": 2.38}}, {"height_ang": 2.87, "segregation_energy_eV": {"r2SCAN": 0.073}, "r2SCAN": {"without_the_guest": {"stacking": "cubic", "neighbours_ang": "4 B at 1.563", "bader_charge_e": -2.26}, "neighbours_ang": "4 B at 1.785", "move_off_the_site_ang": 0.0, "bader_charge_e": 2.68, "gap_on_a_mesh_that_misses_the_band_edges_eV": 2.29}}, {"height_ang": -3.4, "segregation_energy_eV": {"r2SCAN": 0.008}, "r2SCAN": {"without_the_guest": {"stacking": "cubic", "neighbours_ang": "4 B at 1.563", "bader_charge_e": -2.26}, "neighbours_ang": "3 B at 1.785, 1 B at 1.792", "move_off_the_site_ang": 0.01, "bader_charge_e": 2.67, "gap_on_a_mesh_that_misses_the_band_edges_eV": 2.29}}, {"height_ang": 7.04, "segregation_energy_eV": {"r2SCAN": 0.042}, "r2SCAN": {"without_the_guest": {"stacking": "cubic", "neighbours_ang": "4 B at 1.563", "bader_charge_e": -2.26}, "neighbours_ang": "3 B at 1.785, 1 B at 1.792", "move_off_the_site_ang": 0.01, "bader_charge_e": 2.67, "gap_on_a_mesh_that_misses_the_band_edges_eV": 2.21}}, {"height_ang": -7.56, "role": "the reference", "stands_at_eV": 0.0, "r2SCAN": {"without_the_guest": {"stacking": "cubic", "neighbours_ang": "4 B at 1.563", "bader_charge_e": -2.26}, "neighbours_ang": "3 B at 1.785, 1 B at 1.792", "move_off_the_site_ang": 0.01, "bader_charge_e": 2.67, "gap_on_a_mesh_that_misses_the_band_edges_eV": 2.21}}], "clean_fault_r2SCAN": {"energy_mJ_per_m2": 93.8, "expansion_along_the_normal_ang": 0.019, "volume_for_each_site_ang3": 5.89}, "perfect_crystal_r2SCAN": {"space_group": "F-43m (216)", "unstrained_cell_to_which_the_indices_refer": {"a_ang": 3.61, "b_ang": 3.61, "c_ang": 3.61, "alpha": 90.0, "beta": 90.0, "gamma": 90.0}, "bulk_modulus_at_fixed_shape_and_sites_GPa": 391, "unstrained_gap_eV": 5.0}, "structures_r2SCAN": {"about": "The atoms are those nearest the guest, in Å from it, with z along the fault's normal.", "cell_ang": [[7.657, -4.421, 0.0], [0.0, 8.842, 0.0], [0.0, 0.0, 33.382]], "at_a_height_of_0.79_ang": ["Si 0.000 0.000 0.000", "B -1.456 0.841 0.602", "B 0.000 -1.682 0.602", "B 1.456 0.841 0.602", "B 0.000 0.000 -1.809", "N 1.326 2.270 -0.005", "N 2.629 0.013 -0.005", "N -1.303 -2.283 -0.006", "N 1.303 -2.283 -0.006", "N -2.629 0.013 -0.006", "N -1.326 2.270 -0.006", "N -1.321 0.763 2.160", "N 0.000 -1.526 2.160", "N 1.321 0.763 2.160", "N -1.312 0.757 -2.193", "N 0.000 -1.515 -2.193", "N 1.312 0.757 -2.193"], "at_the_reference": ["Si 0.000 0.000 0.000", "B -1.456 -0.841 0.599", "B 1.456 -0.841 0.599", "B 0.000 1.682 0.599", "B 0.000 0.000 -1.792", "N 1.310 2.280 0.001", "N 2.629 -0.005 0.001", "N -1.319 -2.274 0.001", "N 1.319 -2.274 0.001", "N -2.629 -0.005 0.001", "N -1.310 2.280 0.001", "N 1.314 0.758 -2.168", "N -1.321 -0.763 2.162", "N 1.321 -0.763 2.162", "N 0.000 -1.517 -2.168", "N 0.000 1.525 2.162", "N -1.314 0.758 -2.168"]}, "run_times": ["r²SCAN relaxation of the perfect crystal, in the DFT code (2 atoms): 6 s on 8 vCPUs (AMD EPYC).", "r²SCAN relaxation of a fault, with single points of it and of the perfect crystal, in the DFT code, 2 runs (32 to 68 atoms): 139 to 460 s each on 16 vCPUs (Intel Xeon).", "a search of a guest's sites and forms on the learned potential PET-MAD (384 atoms): 342 s on 32 vCPUs (AMD EPYC).", "r²SCAN runs of the wide cell without a guest, in the DFT code, 2 runs (384 atoms): 51 to 224 s each on 16 vCPUs (AMD EPYC).", "r²SCAN relaxation and single point of a guest at one site, in the DFT code, 6 runs (384 atoms): 580 to 1,495 s each on 16 vCPUs (AMD EPYC, Intel Xeon).", "HSE06 single points on r²SCAN's structures, in the DFT code (384 atoms): 2,396 s on 32 vCPUs (AMD EPYC).", "PBEsol search for the perfect crystal's volume, in the DFT code (2 atoms): 4 s on 8 vCPUs (AMD EPYC).", "PBEsol single points on r²SCAN's structures, in the DFT code, 3 runs (384 atoms): 342 to 680 s each on 16 vCPUs (Intel Xeon)."]}